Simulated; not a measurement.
{"formula": "Ba2LaCu5S6", "space_group": "C2/m", "property": "infrared spectrum", "method": {"name": "r²SCAN, from the harmonic vibrations at Γ and the Born charges", "program": "dft", "known_error": "In our tests of r²SCAN on 200 measured infrared and Raman lines of 41 crystals, half of the frequencies were within 1.6% and nine in ten within 7%, soft ones worst, but no intensity was compared with a measurement."}, "notes": ["By symmetry, the optical modes are 12Ag + 6Bg, seen in Raman spectra alone; and 7Au + 14Bu, seen in infrared spectra alone.", "Only a few kinds of bond are examined in naming a mode's motion, so it may also stretch others.", "The lines are at their harmonic, transverse frequencies. Stability away from Γ wasn't calculated. Intensities are areas, averaged over directions and for a mole of the formula as it's written. A relative one has the largest as 100, and is null where symmetry forbids the line. Brackets give the direction of the field that is absorbed. Only the main shares of the kinetic energy are given.", "The remaining notes are on the crystal's structure and ground state.", "r²SCAN puts Cu's and Ag's filled d levels too high, so such a compound's gap is typically 0.6 to 1.1 eV too narrow, and can close."], "structure": {"cell": {"a": 13.824, "b": 4.088, "c": 10.349, "beta": 91.73}, "sites": [["Ba", "4i", 0.2619, 0, 0.7644], ["La", "2a", 0, 0, 0], ["Cu", "2d", 0, 0.5, 0.5], ["Cu", "4i", 0.1121, 0, 0.4749], ["Cu", "4i", 0.4667, 0, 0.252], ["S", "4i", 0.0612, 0, 0.2641], ["S", "4i", 0.3498, 0, 0.4286], ["S", "4i", 0.3637, 0, 0.0679]], "relaxed_in": "r²SCAN", "starting_structure": "a guess, made by putting other elements into another crystal's structure, and relaxing or resizing it with learned potentials"}, "values": {"infrared_active_lines": 21, "strongest_line_cm-1": 177, "its_intensity_km_per_mol": 938, "total_intensity_km_per_mol": 3706, "highest_polar_longitudinal_frequency_cm-1": 380, "lines": [{"frequency_cm-1": 54, "symmetry": "Au (∥ b)", "relative_intensity": 0, "raman_active": false, "kinetic_energy": "Cu 74%"}, {"frequency_cm-1": 63, "symmetry": "Bg", "relative_intensity": null, "raman_active": true, "kinetic_energy": "Ba 47%, Cu 43%"}, {"frequency_cm-1": 66, "symmetry": "Bu (⊥ b)", "relative_intensity": 1, "raman_active": false, "kinetic_energy": "Cu 54%, Ba 29%"}, {"frequency_cm-1": 66, "symmetry": "Ag", "relative_intensity": null, "raman_active": true, "kinetic_energy": "Ba 53%, Cu 37%"}, {"frequency_cm-1": 74, "symmetry": "Ag", "relative_intensity": null, "raman_active": true, "kinetic_energy": "Ba 61%, Cu 36%"}, {"frequency_cm-1": 78, "symmetry": "Bu (⊥ b)", "relative_intensity": 3, "raman_active": false, "kinetic_energy": "Cu 66%, Ba 25%"}, {"frequency_cm-1": 79, "symmetry": "Bg", "relative_intensity": null, "raman_active": true, "kinetic_energy": "Cu 56%, Ba 41%"}, {"frequency_cm-1": 80, "symmetry": "Au (∥ b)", "relative_intensity": 0, "raman_active": false, "kinetic_energy": "Cu 68%, Ba 22%"}, {"frequency_cm-1": 87, "symmetry": "Bu (⊥ b)", "relative_intensity": 8, "raman_active": false, "kinetic_energy": "Cu 64%, La 16%"}, {"frequency_cm-1": 87, "symmetry": "Au (∥ b)", "relative_intensity": 0, "raman_active": false, "kinetic_energy": "La 47%, Ba 41%"}, {"frequency_cm-1": 87, "symmetry": "Ag", "relative_intensity": null, "raman_active": true, "kinetic_energy": "Cu 65%, Ba 30%"}, {"frequency_cm-1": 94, "symmetry": "Ag", "relative_intensity": null, "raman_active": true, "kinetic_energy": "Cu 56%, Ba 39%"}, {"frequency_cm-1": 99, "symmetry": "Bg", "relative_intensity": null, "raman_active": true, "kinetic_energy": "Cu 70%, S 21%"}, {"frequency_cm-1": 100, "symmetry": "Bu (⊥ b)", "relative_intensity": 17, "raman_active": false, "kinetic_energy": "Cu 56%, Ba 22%"}, {"frequency_cm-1": 115, "symmetry": "Ag", "relative_intensity": null, "raman_active": true, "kinetic_energy": "Cu 83%, S 15%"}, {"frequency_cm-1": 115, "symmetry": "Bu (⊥ b)", "relative_intensity": 17, "raman_active": false, "kinetic_energy": "Ba 47%, La 37%"}, {"frequency_cm-1": 121, "symmetry": "Bu (⊥ b)", "relative_intensity": 3, "raman_active": false, "kinetic_energy": "Cu 60%, S 32%"}, {"frequency_cm-1": 123, "symmetry": "Ag", "relative_intensity": null, "raman_active": true, "kinetic_energy": "Cu 78%"}, {"frequency_cm-1": 131, "symmetry": "Bu (⊥ b)", "relative_intensity": 11, "raman_active": false, "kinetic_energy": "Cu 81%"}, {"frequency_cm-1": 136, "symmetry": "Au (∥ b)", "relative_intensity": 4, "raman_active": false, "kinetic_energy": "Cu 81%, S 17%"}, {"frequency_cm-1": 140, "symmetry": "Bu (⊥ b)", "relative_intensity": 13, "raman_active": false, "kinetic_energy": "La 58%, Cu 32%"}, {"frequency_cm-1": 175, "symmetry": "Ag", "relative_intensity": null, "raman_active": true, "kinetic_energy": "S 87%", "motion": "stretches Cu–S"}, {"frequency_cm-1": 177, "symmetry": "Au (∥ b)", "relative_intensity": 100, "raman_active": false, "kinetic_energy": "S 81%", "motion": "stretches Cu–S"}, {"frequency_cm-1": 180, "symmetry": "Bu (⊥ b)", "relative_intensity": 55, "raman_active": false, "kinetic_energy": "S 60%, Cu 34%", "motion": "stretches Cu–S"}, {"frequency_cm-1": 181, "symmetry": "Bg", "relative_intensity": null, "raman_active": true, "kinetic_energy": "S 91%", "motion": "stretches Cu–S"}, {"frequency_cm-1": 196, "symmetry": "Bu (⊥ b)", "relative_intensity": 23, "raman_active": false, "kinetic_energy": "S 79%, Cu 21%", "motion": "stretches Cu–S"}, {"frequency_cm-1": 196, "symmetry": "Ag", "relative_intensity": null, "raman_active": true, "kinetic_energy": "S 80%, Cu 19%", "motion": "stretches Cu–S"}, {"frequency_cm-1": 199, "symmetry": "Au (∥ b)", "relative_intensity": 17, "raman_active": false, "kinetic_energy": "S 87%"}, {"frequency_cm-1": 213, "symmetry": "Bg", "relative_intensity": null, "raman_active": true, "kinetic_energy": "S 100%"}, {"frequency_cm-1": 232, "symmetry": "Bu (⊥ b)", "relative_intensity": 32, "raman_active": false, "kinetic_energy": "S 77%, La 16%"}, {"frequency_cm-1": 240, "symmetry": "Ag", "relative_intensity": null, "raman_active": true, "kinetic_energy": "S 97%"}, {"frequency_cm-1": 245, "symmetry": "Bu (⊥ b)", "relative_intensity": 19, "raman_active": false, "kinetic_energy": "S 89%", "motion": "stretches Cu–S"}, {"frequency_cm-1": 250, "symmetry": "Bg", "relative_intensity": null, "raman_active": true, "kinetic_energy": "S 75%, Cu 24%", "motion": "stretches Cu–S"}, {"frequency_cm-1": 256, "symmetry": "Au (∥ b)", "relative_intensity": 13, "raman_active": false, "kinetic_energy": "S 74%, Cu 26%", "motion": "stretches Cu–S"}, {"frequency_cm-1": 259, "symmetry": "Ag", "relative_intensity": null, "raman_active": true, "kinetic_energy": "S 92%", "motion": "stretches Cu–S"}, {"frequency_cm-1": 307, "symmetry": "Bu (⊥ b)", "relative_intensity": 43, "raman_active": false, "kinetic_energy": "S 87%", "motion": "stretches Cu–S"}, {"frequency_cm-1": 311, "symmetry": "Ag", "relative_intensity": null, "raman_active": true, "kinetic_energy": "S 96%", "motion": "stretches Cu–S"}, {"frequency_cm-1": 338, "symmetry": "Ag", "relative_intensity": null, "raman_active": true, "kinetic_energy": "S 97%", "motion": "stretches Cu–S"}, {"frequency_cm-1": 374, "symmetry": "Bu (⊥ b)", "relative_intensity": 13, "raman_active": false, "kinetic_energy": "S 63%, Cu 37%", "motion": "stretches Cu–S"}]}, "ground_state": {"method": "r²SCAN", "program": "dft", "energy_above_hull_meV_per_atom": 5, "magnetic_order": "none"}, "notes_on_the_results": {"notes": ["The Born charges, as means over directions and each element's atoms, are 3.00 for Ba, 4.07 for La, 0.67 for Cu and −2.24 for S. A line's dipole needn't follow from the mean Born charges, since their principal values run from 2.53 to 5.42 for La, from 0.46 to 1.01 for Cu and from −2.81 to −1.80 for S."]}, "run_times": {"this_property": ["r²SCAN DFPT Γ-point phonons, permittivity and Born charges with their ground state (14 atoms, 96 k-points, further k-points of its own for the field's response): 2.2 min on 16 vCPUs (Intel Xeon)."]}}